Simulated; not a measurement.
{"material": "Fm-3m RbCl(110) on I-42d CuAlS₂(110)", "family": "junctions of semiconductors and insulators", "design": {"substrate": "CuAlS2", "film": "RbCl", "fit": 1}, "method": "One abrupt interface between two stoichiometric slabs in vacuum, at 0 K, with the film strained to the substrate. Indices are on the axes of each space group's standard setting. Each crystal was relaxed beforehand in r²SCAN+rVV10 in VASP. The learned potential PET-MAD ranked its faces and endings, and with D3 chose the arrangement, and but for magnetic metals and some other magnets set the film's thinning and inner displacements and each slab's far face, which DFT holds as they are. r²SCAN+rVV10 in our DFT code (PAW, 480 eV, dipole correction) relaxed up to 6 Å on each side of the interface, and the same atoms of each slab alone, for up to three pairs of endings. The values are those of the pair with the highest work of separation less the cost of its two cuts, which is the potential's less what the bare slabs gain in DFT. Band edges are those of the unstrained bulk crystals in HSE06, plus any spin–orbit shift from r²SCAN in VASP, lined up by the atoms' potentials in each slab's middle, and followed to the interface along any field there.", "check_against_measurements": {"summary": "The valence offsets were compared with published measurements on 103 pairs, whatever face was measured, and the conduction offsets on 40, many of them derived from measured gaps. They were 0.91 and 0.93 eV off (root mean square). Half of the valence offsets were within 0.38 eV, but 19 missed by over 1 eV, and the worst by 3.9 eV. Sorted afterwards, those with a face that is said to be made neutral by a partly filled plane, or with a warning of a field, did no better than predicting no change, and those with a gap of over 6 eV were about 1.2 eV off. The work and the dipole are unchecked. About a fifth of the library was added after this comparison: most of its magnets, ordered alloys and semimetals, every crystal of over 24 atoms, and those with Pr, Nd or a noble gas.", "properties": {"valence offset": {"bar": "missed, with a mean error in a change of 0.92 eV, against a bar of 0.35 and 1.76 for predicting no change", "least_change_taken_as_resolved": "0.95 eV"}, "conduction offset": {"bar": "missed, with a mean error in a change of 0.70 eV, against a bar of 0.35 and 1.42 for predicting no change", "least_change_taken_as_resolved": "0.95 eV"}}}, "known_limit": "Our DFT code often warns that a k-mesh, which is shifted off Γ, lacks the crystal's symmetry. For 107 bulk crystals with that warning, the HSE06 gaps were within 0.1 eV of VASP's. Its effect on the slabs is untested.", "warnings": ["Nothing tests how far the two crystals would react in time, or whether this interface could be grown. Other faces, endings or oxygen contents can give very different values."], "caution": "Some of these results are doubtful; see the notes after them.", "substrate": {"formula": "CuAlS2", "space_group": "I-42d", "lattice_lengths_A": [5.277, 5.277, 10.446], "face": "(110)", "cells_in_the_ending": 1, "outer_planes_before_relaxing": "CuAlS₂, CuAlS₂ at 1.9 Å", "on_the_relaxed_bare_face": "each element's outermost atom lies at a depth of 0.0 Å for S, 0.9 Å for Cu and 0.9 Å for Al", "hse06_gap_eV": 3.14, "r2scan_rvv10_gap_without_spin_orbit_coupling_eV": 2.24, "spin_orbit_coupling_included": true, "bare_ionisation_energy_eV": 6.41, "bare_electron_affinity_eV": 3.28}, "film": {"formula": "RbCl", "space_group": "Fm-3m", "lattice_lengths_A": [6.553, 6.553, 6.553], "face": "(110)", "cells_in_the_ending": 1, "outer_planes_before_relaxing": "RbCl, RbCl at 2.3 Å", "on_the_relaxed_bare_face": "each element's outermost atom lies at a depth of 0.0 Å for Cl and 0.0 Å for Rb", "note": "The lattice lengths are the unstrained crystal's, and the bare levels the strained film's.", "hse06_gap_eV": 6.29, "r2scan_rvv10_gap_without_spin_orbit_coupling_eV": 5.52, "spin_orbit_coupling_included": true, "bare_ionisation_energy_eV": 6.96, "bare_electron_affinity_eV": 0.67}, "fit": "4 cells of RbCl(110) on 3 of CuAlS₂(110), with [001] along [1-11], in 116.9 Å² and 184 atoms; the film is strained by −1.4% and −2.4% in the plane and +1.5% along its normal", "values": {"valence_offset_eV": -2.1, "conduction_offset_eV": 1.05, "work_of_separation_J_per_m2": 0.47, "shortest_distance_across_A": 2.2, "interface_dipole_eV": -1.56, "alignment": "straddling (type I), with the lower conduction edge in CuAlS₂ and the higher valence edge in CuAlS₂"}, "standard_errors": {}, "definitions": {"valence_offset_eV": "The film's valence edge less the substrate's.", "conduction_offset_eV": "The film's conduction edge less the substrate's.", "work_of_separation_J_per_m2": "The energy to part the interface into two relaxed slabs, with the film still strained.", "shortest_distance_across_A": "The shortest distance between an atom of the substrate and one of the film.", "interface_dipole_eV": "How far joining raises the film's levels against the substrate's, from where a common vacuum level puts them."}, "search": ["the learned potential PET-MAD, with D3's dispersion, relaxed 32 placings, and has a work of separation of 0.49 J/m² for this one", "CuAlS₂ ends, before relaxing and in one cell of its face, in CuAlS₂, CuAlS₂ at 1.9 Å", "RbCl ends, before relaxing and in one cell of its face, in RbCl, RbCl at 2.3 Å"], "other_endings": [], "bonding": "shortest distance across 2.20 Å (Cl–Al, the film's atom first); contacts within 1.17 times their covalent radii and 0.7 Å of both atoms' shortest: Cl–Al 1.7 per nm² at 2.20–2.21 Å, Rb–S 6.8 per nm² at 3.06–3.75 Å, Rb–Cu 1.7 per nm² at 3.32–3.58 Å, Rb–Al 0.9 per nm² at 3.85 Å", "structure": {"cell_A": [[6.419, 0.0, 0.0], [0.177, 18.218, 0.0], [0.0, 0.0, 50.4]], "symbols": "S Cu Al S S Cu Al S S Cu Al S S Cu Al S S Cu Al S S Cu Al S S Cu Al S S Cu Al S S Cu Al S S Cu Al S S Cu Al S S Cu Al S S Cu Al S S Cu Al S S Cu Al S S Cu Al S S Cu Al S S Cu Al S S Cu Al S S Cu Al S S Cu Al S S Cu Al S S Cu Al S S Cu Al S S Cu Al S S Cu Al S S Cu Al S S Cu Al S S Cu Al S S Cu Al S Rb Cl Rb Cl Rb Cl Rb Cl Rb Cl Rb Cl Rb Cl Rb Cl Rb Cl Rb Cl Rb Cl Rb Cl Rb Cl Rb Cl Rb Cl Rb Cl Rb Cl Rb Cl Rb Cl Rb Cl Rb Cl Rb Cl Rb Cl Rb Cl Rb Cl Rb Cl Rb Cl Rb Cl Rb Cl Rb Cl Rb Cl Rb Cl", "substrate_atoms": 120, "positions_from_the_learned_potential_A": [[5.42, 5.33, 7.11], [2.86, 0.17, 8.02], [5.09, 3.42, 8.03], [3.22, 2.35, 7.48], [0.04, 2.18, 9.29], [0.37, 17.98, 9.13], [2.13, 3.02, 9.31], [2.25, 5.28, 9.38], [3.21, 2.27, 11.17], [5.38, 3.02, 11.13], [3.23, 0.01, 11.17], [5.44, 5.32, 11.2], [2.21, 5.33, 13.02], [2.17, 3.04, 13.05], [6.42, 0.0, 13.05], [6.43, 2.26, 13.07], [5.39, 5.29, 14.89], [3.21, 0.0, 14.91], [5.38, 3.04, 14.91], [3.25, 2.3, 14.94], [0.04, 2.3, 16.75], [6.42, 0.0, 16.78], [2.17, 3.04, 16.78], [2.18, 5.29, 16.8], [3.22, 2.26, 18.62], [5.38, 3.04, 18.64], [3.21, 0.0, 18.64], [5.42, 5.33, 18.67], [2.24, 5.35, 20.47], [2.13, 3.06, 20.57], [0.19, 18.19, 20.52], [6.42, 2.24, 20.47], [5.43, 5.3, 22.31], [3.57, 17.99, 22.51], [5.28, 3.04, 22.27], [3.25, 2.12, 22.34], [6.39, 2.35, 24.07], [6.0, 0.16, 23.61], [1.77, 3.43, 23.34], [2.25, 5.22, 24.4], [3.34, 11.4, 7.11], [0.78, 6.25, 8.02], [3.01, 9.49, 8.03], [1.14, 8.42, 7.48], [4.37, 8.26, 9.29], [4.53, 5.83, 9.13], [6.47, 9.09, 9.31], [0.17, 11.36, 9.38], [1.13, 8.34, 11.17], [3.3, 9.09, 11.13], [1.15, 6.08, 11.17], [3.36, 11.4, 11.2], [0.12, 11.41, 13.02], [6.51, 9.11, 13.05], [4.34, 6.07, 13.05], [4.35, 8.33, 13.07], [3.31, 11.37, 14.89], [1.13, 6.07, 14.91], [3.3, 9.11, 14.91], [1.17, 8.37, 14.94], [4.37, 8.37, 16.75], [4.34, 6.07, 16.78], [6.51, 9.11, 16.78], [6.52, 11.37, 16.8], [1.14, 8.33, 18.62], [3.3, 9.11, 18.64], [1.13, 6.07, 18.64], [3.33, 11.41, 18.67], [0.12, 11.39, 20.5], [0.12, 9.09, 20.55], [4.36, 6.12, 20.49], [4.35, 8.37, 20.54], [3.37, 11.35, 22.33], [1.24, 5.9, 22.49], [3.28, 9.08, 22.43], [1.16, 8.31, 22.45], [4.34, 8.41, 24.3], [4.15, 6.22, 23.9], [6.45, 9.23, 24.22], [6.4, 11.41, 24.53], [1.26, 17.47, 7.11], [5.12, 12.32, 8.02], [0.93, 15.57, 8.03], [5.48, 14.5, 7.48], [2.29, 14.33, 9.29], [2.45, 11.91, 9.13], [4.39, 15.16, 9.31], [4.51, 17.43, 9.38], [5.47, 14.41, 11.17], [1.22, 15.17, 11.13], [5.49, 12.16, 11.17], [1.27, 17.47, 11.2], [4.46, 17.48, 13.02], [4.43, 15.18, 13.05], [2.26, 12.15, 13.05], [2.27, 14.4, 13.07], [1.22, 17.44, 14.89], [5.47, 12.15, 14.91], [1.22, 15.18, 14.91], [5.5, 14.44, 14.94], [2.29, 14.44, 16.75], [2.26, 12.15, 16.78], [4.43, 15.18, 16.78], [4.43, 17.44, 16.8], [5.47, 14.4, 18.62], [1.22, 15.18, 18.64], [5.47, 12.15, 18.64], [1.25, 17.48, 18.67], [4.48, 17.44, 20.48], [4.44, 15.13, 20.54], [2.26, 12.13, 20.52], [2.27, 14.39, 20.52], [1.3, 17.41, 22.34], [5.62, 12.09, 22.51], [1.24, 15.13, 22.39], [5.52, 14.43, 22.43], [2.32, 14.4, 24.23], [1.79, 12.26, 23.61], [4.44, 15.25, 24.26], [4.4, 17.45, 24.55], [6.08, 17.28, 43.29], [2.87, 17.29, 43.29], [2.86, 15.01, 41.02], [6.07, 15.01, 41.05], [6.08, 17.29, 38.65], [2.88, 17.29, 38.65], [2.85, 15.01, 36.3], [6.06, 15.01, 36.3], [6.08, 17.29, 33.94], [2.88, 17.29, 33.94], [2.85, 15.01, 31.59], [6.06, 15.01, 31.59], [5.97, 17.35, 29.37], [2.81, 17.15, 29.23], [1.56, 16.83, 26.27], [5.29, 14.48, 26.14], [5.95, 3.62, 43.29], [2.74, 3.63, 43.29], [2.73, 1.35, 41.02], [5.94, 1.35, 41.05], [5.95, 3.62, 38.65], [2.74, 3.62, 38.65], [2.72, 1.35, 36.3], [5.93, 1.35, 36.3], [5.95, 3.62, 33.94], [2.74, 3.62, 33.94], [2.72, 1.35, 31.59], [5.93, 1.35, 31.59], [6.09, 3.6, 29.35], [2.88, 3.59, 29.37], [3.75, 2.35, 26.41], [0.26, 1.32, 27.28], [5.99, 8.18, 43.29], [2.78, 8.18, 43.29], [2.77, 5.9, 41.02], [5.98, 5.9, 41.05], [6.0, 8.18, 38.65], [2.79, 8.18, 38.65], [2.76, 5.9, 36.3], [5.97, 5.9, 36.3], [6.0, 8.18, 33.94], [2.79, 8.18, 33.94], [2.76, 5.9, 31.59], [5.97, 5.9, 31.59], [5.92, 8.02, 29.11], [2.77, 8.36, 29.28], [2.26, 5.95, 27.37], [5.36, 5.49, 26.87], [6.04, 12.73, 43.29], [2.83, 12.74, 43.29], [2.81, 10.46, 41.02], [6.02, 10.46, 41.05], [6.04, 12.73, 38.65], [2.83, 12.73, 38.65], [2.81, 10.46, 36.3], [6.02, 10.46, 36.3], [6.04, 12.73, 33.94], [2.83, 12.73, 33.94], [2.81, 10.46, 31.59], [6.02, 10.46, 31.59], [6.06, 12.83, 29.23], [2.84, 12.66, 29.13], [3.23, 11.02, 26.35], [0.97, 8.55, 26.08]], "relaxed_positions_A": [[5.42, 5.33, 7.11], [2.86, 0.17, 8.02], [5.09, 3.42, 8.03], [3.22, 2.35, 7.48], [0.04, 2.18, 9.29], [0.37, 17.98, 9.13], [2.13, 3.02, 9.31], [2.25, 5.28, 9.38], [3.21, 2.27, 11.17], [5.38, 3.02, 11.13], [3.23, 0.01, 11.17], [5.44, 5.32, 11.2], [2.21, 5.33, 13.02], [2.17, 3.04, 13.05], [6.42, 0.0, 13.05], [6.43, 2.26, 13.07], [5.39, 5.29, 14.89], [3.21, 0.0, 14.91], [5.38, 3.04, 14.91], [3.25, 2.3, 14.94], [0.04, 2.3, 16.75], [6.42, 0.0, 16.78], [2.17, 3.04, 16.78], [2.18, 5.29, 16.8], [3.22, 2.26, 18.62], [5.38, 3.04, 18.64], [3.21, 0.0, 18.64], [5.42, 5.33, 18.67], [2.23, 5.35, 20.48], [2.14, 3.05, 20.54], [0.19, 18.19, 20.52], [6.41, 2.24, 20.48], [5.43, 5.3, 22.3], [3.56, 18.02, 22.52], [5.28, 3.04, 22.28], [3.24, 2.13, 22.34], [6.38, 2.35, 24.09], [5.98, 0.15, 23.63], [1.75, 3.44, 23.33], [2.25, 5.23, 24.41], [3.34, 11.4, 7.11], [0.78, 6.25, 8.02], [3.01, 9.49, 8.03], [1.14, 8.42, 7.48], [4.37, 8.26, 9.29], [4.53, 5.83, 9.13], [6.47, 9.09, 9.31], [0.17, 11.36, 9.38], [1.13, 8.34, 11.17], [3.3, 9.09, 11.13], [1.15, 6.08, 11.17], [3.36, 11.4, 11.2], [0.12, 11.41, 13.02], [6.51, 9.11, 13.05], [4.34, 6.07, 13.05], [4.35, 8.33, 13.07], [3.31, 11.37, 14.89], [1.13, 6.07, 14.91], [3.3, 9.11, 14.91], [1.17, 8.37, 14.94], [4.37, 8.37, 16.75], [4.34, 6.07, 16.78], [6.51, 9.11, 16.78], [6.52, 11.37, 16.8], [1.14, 8.33, 18.62], [3.3, 9.11, 18.64], [1.13, 6.07, 18.64], [3.33, 11.41, 18.67], [0.12, 11.4, 20.5], [0.12, 9.09, 20.55], [4.36, 6.12, 20.49], [4.34, 8.36, 20.55], [3.37, 11.35, 22.34], [1.23, 5.95, 22.51], [3.29, 9.08, 22.44], [1.16, 8.32, 22.46], [4.34, 8.4, 24.31], [4.16, 6.2, 23.92], [6.45, 9.22, 24.23], [6.38, 11.4, 24.54], [1.26, 17.47, 7.11], [5.12, 12.32, 8.02], [0.93, 15.57, 8.03], [5.48, 14.5, 7.48], [2.29, 14.33, 9.29], [2.45, 11.91, 9.13], [4.39, 15.16, 9.31], [4.51, 17.43, 9.38], [5.47, 14.41, 11.17], [1.22, 15.17, 11.13], [5.49, 12.16, 11.17], [1.27, 17.47, 11.2], [4.46, 17.48, 13.02], [4.43, 15.18, 13.05], [2.26, 12.15, 13.05], [2.27, 14.4, 13.07], [1.22, 17.44, 14.89], [5.47, 12.15, 14.91], [1.22, 15.18, 14.91], [5.5, 14.44, 14.94], [2.29, 14.44, 16.75], [2.26, 12.15, 16.78], [4.43, 15.18, 16.78], [4.43, 17.44, 16.8], [5.47, 14.4, 18.62], [1.22, 15.18, 18.64], [5.47, 12.15, 18.64], [1.25, 17.48, 18.67], [4.48, 17.46, 20.48], [4.44, 15.15, 20.54], [2.26, 12.13, 20.52], [2.27, 14.4, 20.52], [1.3, 17.41, 22.34], [5.62, 12.11, 22.51], [1.25, 15.13, 22.4], [5.52, 14.44, 22.44], [2.32, 14.39, 24.24], [1.76, 12.25, 23.61], [4.43, 15.24, 24.27], [4.38, 17.45, 24.55], [6.07, 17.27, 43.3], [2.86, 17.28, 43.31], [2.85, 15.0, 41.03], [6.06, 15.0, 41.06], [6.07, 17.28, 38.66], [2.86, 17.28, 38.66], [2.84, 15.0, 36.31], [6.05, 15.0, 36.31], [6.07, 17.28, 33.96], [2.86, 17.28, 33.96], [2.84, 15.0, 31.6], [6.05, 15.0, 31.6], [5.94, 17.34, 29.36], [2.78, 17.16, 29.27], [1.56, 16.82, 26.29], [5.29, 14.48, 26.16], [5.94, 3.61, 43.3], [2.73, 3.62, 43.31], [2.72, 1.34, 41.03], [5.93, 1.34, 41.06], [5.94, 3.61, 38.66], [2.73, 3.61, 38.66], [2.71, 1.34, 36.31], [5.92, 1.34, 36.31], [5.94, 3.61, 33.96], [2.73, 3.61, 33.96], [2.71, 1.34, 31.6], [5.92, 1.34, 31.6], [6.08, 3.59, 29.35], [2.88, 3.58, 29.38], [3.77, 2.34, 26.42], [0.27, 1.31, 27.3], [5.98, 8.17, 43.3], [2.77, 8.17, 43.31], [2.76, 5.89, 41.03], [5.97, 5.89, 41.06], [5.99, 8.17, 38.66], [2.78, 8.17, 38.66], [2.75, 5.89, 36.31], [5.96, 5.89, 36.31], [5.99, 8.17, 33.96], [2.78, 8.17, 33.96], [2.75, 5.89, 31.6], [5.96, 5.89, 31.6], [5.9, 8.03, 29.12], [2.74, 8.34, 29.32], [2.25, 5.94, 27.38], [5.36, 5.5, 26.91], [6.03, 12.72, 43.3], [2.82, 12.73, 43.31], [2.8, 10.45, 41.03], [6.01, 10.45, 41.06], [6.03, 12.72, 38.66], [2.82, 12.72, 38.66], [2.8, 10.45, 36.31], [6.01, 10.45, 36.31], [6.03, 12.72, 33.96], [2.82, 12.72, 33.96], [2.8, 10.45, 31.6], [6.01, 10.45, 31.6], [6.06, 12.81, 29.23], [2.85, 12.64, 29.15], [3.23, 11.04, 26.34], [0.98, 8.56, 26.1]], "largest_force_eV_per_A": 0.025}, "notes_on_the_results": {"warnings": ["The joined cell has rearranged, moving an atom of Cl in RbCl by 2.5 Å, and another search could end elsewhere."]}, "run_times": ["structure search with the learned potential PET-MAD and D3 (184 atoms): 688 s on 16 vCPUs (AMD EPYC).", "r²SCAN+rVV10 potentials and edges of a bulk crystal in our DFT code, 2 runs (2 to 8 atoms): 4 to 6 s each on 16 vCPUs (AMD EPYC).", "HSE06 band edges of a bulk crystal in our DFT code, 2 runs (2 to 8 atoms): 5 to 15 s each on 16 vCPUs (AMD EPYC).", "r²SCAN+rVV10 relaxation of a slab in our DFT code, 3 runs (64 to 184 atoms): 54 to 568 s each on 16 vCPUs (AMD EPYC).", "r²SCAN+rVV10 single point of a slab in our DFT code, 3 runs (64 to 184 atoms): 48 to 242 s each on 16 vCPUs (AMD EPYC, Intel Xeon)."]}